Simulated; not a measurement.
{"series": "Local modes of B_Al–Ge_Al in wurtzite AlN, by charge", "what_changes": "the charge", "about": "These values are gathered from the members' own records, and the series may have further members that aren't given here. A pair of members is compared in the methods that have both. The methods disagree on it if two put it in opposite orders, each by more than any stated margin, and it's otherwise too close to tell if one is within that margin. Signs are counted likewise. A percentage is null where the mean size is within the margin. Agreement between methods doesn't show that they're right.", "quantities": [{"quantity": "the harmonic wavenumber of the highest local vibrational mode of the defect's light atoms and their neighbours, in cm⁻¹", "methods_and_checks": ["Plane-wave PAW DFT in VASP, by finite displacements, in cells of 64 to 224 sites. Each method relaxes the defect itself, on one fixed lattice. A mode counts as local only outside the host's phonon bands, so a defect with none may still vibrate faster than one whose mode lies in a gap between them. Another method's value is for the mode that is highest in r²SCAN, though it may not be that method's own highest. It's r²SCAN's value times their ratio, which may be from a smaller cell or fewer k-points. A small v is a vacancy. For modes of heavier atoms, r²SCAN passed a check against 45 measured lines in semiconductors, with none in an oxide. It found no mode for one. Its harmonic values of the rest were 2.0% off on average and 9% at worst, and its changes between defects in one host were 8% off, with the right sign in 269 of the 270 that were over 3%. HSE06 was about 2% off, and PBEsol and RPBE 3 to 4% too low."], "members": [{"member": "-1", "note": "In r²SCAN it lies 48% above the host's phonon bands. The light atom with the largest share is B (55%), which is nearest to N at 1.38 Å and N at 1.57 Å.", "r²SCAN": 1332.0, "HSE06": 1358.0, "PBEsol": 1307.0, "RPBE": 1305.0}, {"member": "+1", "note": "In r²SCAN it lies in the gap between the host's phonon bands, from 577 to 623 cm⁻¹. It's mostly a motion of the atoms about the light ones.", "r²SCAN": 608.0, "HSE06": 607.0, "PBEsol": 602.0, "RPBE": 607.0}], "agreement": {"margin": 10.0, "all methods": {"on_each_member's_sign": {"agree": 2, "disagree": 0}, "on_each_pair's_order": {"agree": 1, "disagree": 0}}, "HSE06 against r²SCAN": {"on_each_member's_sign": {"agree": 2, "disagree": 0}, "on_each_pair's_order": {"agree": 1, "disagree": 0}, "mean_difference": 12.5, "mean_absolute_difference_as_percent_of_the_mean_size": 1.4, "mean_absolute_difference_in_changes_between_members_as_percent_of_their_mean_size": 3.7}, "PBEsol against r²SCAN": {"on_each_member's_sign": {"agree": 2, "disagree": 0}, "on_each_pair's_order": {"agree": 1, "disagree": 0}, "mean_difference": -15.5, "mean_absolute_difference_as_percent_of_the_mean_size": 1.6, "mean_absolute_difference_in_changes_between_members_as_percent_of_their_mean_size": 2.6}, "RPBE against r²SCAN": {"on_each_member's_sign": {"agree": 2, "disagree": 0}, "on_each_pair's_order": {"agree": 1, "disagree": 0}, "mean_difference": -14.0, "mean_absolute_difference_as_percent_of_the_mean_size": 1.4, "mean_absolute_difference_in_changes_between_members_as_percent_of_their_mean_size": 3.6}}}]}